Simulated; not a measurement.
{"series": "added HF, on a rearranged form of α-cristobalite SiO₂(101) with NH₂", "what_changes": "the coverage", "about": "These values are gathered from the members' own records, and the series may have further members that aren't given here. A pair of members is compared in the methods that have both. The methods disagree on it if two put it in opposite orders, each by more than any stated margin, and it's otherwise too close to tell if one is within that margin. Signs are counted likewise. A percentage is null where the mean size is within the margin. Agreement between methods doesn't show that they're right.", "quantities": [{"quantity": "the mean energy of HF(g) → HF(surface, split or whole), in eV", "methods_and_checks": ["r²SCAN+rVV10, on the lowest structures that a search on learned potentials and DFT's relaxations found. A mean or a change counts from the starting surface. RPBE, rev-vdW-DF2 and HSE06 are single points on the r²SCAN+rVV10 structures and lattice, and of those only rev-vdW-DF2 has dispersion. The cell keeps the untreated lattice, so a modified layer can be strained. Energies have no zero-point, thermal or spin–orbit terms, and none is a barrier. These values haven't been checked against measurements. The starting surface is a rearranged form, which a search with nothing added found below the surface as it was first made."], "members": [{"member": "0.6 per nm², or 1/4 for each (1×1) cell of the unreconstructed face", "note": "The added atoms lie on the surface, and break none of its back bonds. Still whole: 0 of the 1 HF. Formed, and still on the surface: 1 NH₃.", "r²SCAN+rVV10": -1.19, "RPBE": -1.04, "rev-vdW-DF2": -1.08, "HSE06": -1.1}, {"member": "1.2 per nm², or 1/2 for each (1×1) cell of the unreconstructed face", "note": "The added atoms lie on the surface, and break none of its back bonds. Still whole: 0 of the 2 HF. Formed, and still on the surface: 2 NH₃.", "r²SCAN+rVV10": -1.2, "RPBE": -1.02, "rev-vdW-DF2": -1.09, "HSE06": -1.07}, {"member": "2.5 per nm², or 1 for each (1×1) cell of the unreconstructed face", "note": "The added atoms lie on the surface, and break none of its back bonds. Still whole: 0 of the 4 HF. Formed, and still on the surface: 4 NH₃.", "r²SCAN+rVV10": -1.28, "RPBE": -1.04, "rev-vdW-DF2": -1.18, "HSE06": -1.13}, {"member": "3.7 per nm², or 3/2 for each (1×1) cell of the unreconstructed face", "note": "The added atoms lie on the surface, and break none of its back bonds. Still whole: 0 of the 6 HF. Formed, and still on the surface: 4 NH₃ and 1 NH₄⁺.", "r²SCAN+rVV10": -1.27, "RPBE": -0.92, "rev-vdW-DF2": -1.14, "HSE06": -1.07}, {"member": "4.9 per nm², or 2 for each (1×1) cell of the unreconstructed face", "note": "The added atoms lie on the surface, and break none of its back bonds. Still whole: 0 of the 8 HF. Formed, and still on the surface: 6 NH₃ and 1 NH₄⁺.", "r²SCAN+rVV10": -1.26, "RPBE": -1.01, "rev-vdW-DF2": -1.14, "HSE06": -1.11}], "agreement": {"margin": 0.03, "all methods": {"on_each_member's_sign": {"agree": 5, "disagree": 0}, "on_each_pair's_order": {"agree": 0, "disagree": 2, "too_close_to_tell": 8}}, "RPBE against r²SCAN+rVV10": {"on_each_member's_sign": {"agree": 5, "disagree": 0}, "on_each_pair's_order": {"agree": 0, "disagree": 2, "too_close_to_tell": 8}, "mean_difference": 0.234, "mean_absolute_difference_as_percent_of_the_mean_size": 18.9, "mean_absolute_difference_in_changes_between_members_as_percent_of_their_mean_size": 188.0}, "rev-vdW-DF2 against r²SCAN+rVV10": {"on_each_member's_sign": {"agree": 5, "disagree": 0}, "on_each_pair's_order": {"agree": 6, "disagree": 0, "too_close_to_tell": 4}, "mean_difference": 0.114, "mean_absolute_difference_as_percent_of_the_mean_size": 9.2, "mean_absolute_difference_in_changes_between_members_as_percent_of_their_mean_size": 28.0}, "HSE06 against r²SCAN+rVV10": {"on_each_member's_sign": {"agree": 5, "disagree": 0}, "on_each_pair's_order": {"agree": 2, "disagree": 0, "too_close_to_tell": 8}, "mean_difference": 0.144, "mean_absolute_difference_as_percent_of_the_mean_size": 11.6, "mean_absolute_difference_in_changes_between_members_as_percent_of_their_mean_size": 96.0}}}, {"quantity": "the rise of the vacuum level over the slab's inside, in eV", "methods_and_checks": ["r²SCAN+rVV10, on the lowest structures that a search on learned potentials and DFT's relaxations found. A mean or a change counts from the starting surface. RPBE, rev-vdW-DF2 and HSE06 are single points on the r²SCAN+rVV10 structures and lattice, and of those only rev-vdW-DF2 has dispersion. The cell keeps the untreated lattice, so a modified layer can be strained. Energies have no zero-point, thermal or spin–orbit terms, and none is a barrier. These values haven't been checked against measurements. The starting surface is a rearranged form, which a search with nothing added found below the surface as it was first made."], "members": [{"member": "0.6 per nm², or 1/4 for each (1×1) cell of the unreconstructed face", "r²SCAN+rVV10": 0.19, "RPBE": 0.18, "rev-vdW-DF2": 0.19, "HSE06": 0.2}, {"member": "1.2 per nm², or 1/2 for each (1×1) cell of the unreconstructed face", "r²SCAN+rVV10": 0.51, "RPBE": 0.49, "rev-vdW-DF2": 0.5, "HSE06": 0.53}, {"member": "2.5 per nm², or 1 for each (1×1) cell of the unreconstructed face", "r²SCAN+rVV10": 0.87, "RPBE": 0.85, "rev-vdW-DF2": 0.85, "HSE06": 0.91}, {"member": "3.7 per nm², or 3/2 for each (1×1) cell of the unreconstructed face", "r²SCAN+rVV10": 0.47, "RPBE": 0.43, "rev-vdW-DF2": 0.45, "HSE06": 0.49}, {"member": "4.9 per nm², or 2 for each (1×1) cell of the unreconstructed face", "r²SCAN+rVV10": 1.16, "RPBE": 1.1, "rev-vdW-DF2": 1.14, "HSE06": 1.2}], "agreement": {"margin": 0.03, "all methods": {"on_each_member's_sign": {"agree": 5, "disagree": 0}, "on_each_pair's_order": {"agree": 10, "disagree": 0}}, "RPBE against r²SCAN+rVV10": {"on_each_member's_sign": {"agree": 5, "disagree": 0}, "on_each_pair's_order": {"agree": 10, "disagree": 0}, "mean_difference": -0.03, "mean_absolute_difference_as_percent_of_the_mean_size": 4.7, "mean_absolute_difference_in_changes_between_members_as_percent_of_their_mean_size": 5.1}, "rev-vdW-DF2 against r²SCAN+rVV10": {"on_each_member's_sign": {"agree": 5, "disagree": 0}, "on_each_pair's_order": {"agree": 10, "disagree": 0}, "mean_difference": -0.014, "mean_absolute_difference_as_percent_of_the_mean_size": 2.2, "mean_absolute_difference_in_changes_between_members_as_percent_of_their_mean_size": 2.1}, "HSE06 against r²SCAN+rVV10": {"on_each_member's_sign": {"agree": 5, "disagree": 0}, "on_each_pair's_order": {"agree": 10, "disagree": 0}, "mean_difference": 0.026, "mean_absolute_difference_as_percent_of_the_mean_size": 4.1, "mean_absolute_difference_in_changes_between_members_as_percent_of_their_mean_size": 3.4}}}, {"quantity": "the energy to take off H₂O(g), in eV", "methods_and_checks": ["r²SCAN+rVV10. Each value is one local removal from the lowest structure that a search found, with ligands from within 5 Å. What stays behind was only relaxed, so a value is an upper bound, and can jump by several eV between members with the atom that was within reach and how well its hole heals. All the methods share those structures, so their agreement doesn't make such a jump a trend in etching. None has been checked against a measurement. RPBE, rev-vdW-DF2 and HSE06 are single points on the r²SCAN+rVV10 structures and lattice, and of those only rev-vdW-DF2 has dispersion. The cell keeps the untreated lattice, so a modified layer can be strained. Energies have no zero-point, thermal or spin–orbit terms, and none is a barrier."], "members": [{"member": "0.6 per nm², or 1/4 for each (1×1) cell of the unreconstructed face", "note": "Bonds cut: 2 Si–O and 2 N–H. It had none of its 2 ligands, and took 2 from other atoms.", "r²SCAN+rVV10": 4.28, "RPBE": 3.6, "rev-vdW-DF2": 4.0, "HSE06": 4.1}, {"member": "1.2 per nm², or 1/2 for each (1×1) cell of the unreconstructed face", "note": "Bonds cut: 2 Si–O and 2 N–H. It had none of its 2 ligands, and took 2 from other atoms.", "r²SCAN+rVV10": 4.31, "RPBE": 3.7, "rev-vdW-DF2": 4.04, "HSE06": 4.13}, {"member": "2.5 per nm², or 1 for each (1×1) cell of the unreconstructed face", "note": "Bonds cut: 2 Si–O and 2 N–H. It had none of its 2 ligands, and took 2 from other atoms.", "r²SCAN+rVV10": 5.57, "RPBE": 4.68, "rev-vdW-DF2": 5.11, "HSE06": 5.14}, {"member": "3.7 per nm², or 3/2 for each (1×1) cell of the unreconstructed face", "note": "Bonds cut: 2 Si–O and 2 N–H. It had none of its 2 ligands, and took 2 from other atoms. With the rest in its lowest known form it would be 1.81 eV in r²SCAN+rVV10.", "r²SCAN+rVV10": 2.35, "RPBE": 1.69, "rev-vdW-DF2": 2.14, "HSE06": 2.02}, {"member": "4.9 per nm², or 2 for each (1×1) cell of the unreconstructed face", "note": "Bonds cut: 2 Si–O and 2 N–H. It had none of its 2 ligands, and took 2 from other atoms.", "r²SCAN+rVV10": 1.44, "RPBE": 1.22, "rev-vdW-DF2": 1.34, "HSE06": 1.31}], "agreement": {"margin": 0.03, "all methods": {"on_each_member's_sign": {"agree": 5, "disagree": 0}, "on_each_pair's_order": {"agree": 9, "disagree": 0, "too_close_to_tell": 1}}, "RPBE against r²SCAN+rVV10": {"on_each_member's_sign": {"agree": 5, "disagree": 0}, "on_each_pair's_order": {"agree": 9, "disagree": 0, "too_close_to_tell": 1}, "mean_difference": -0.612, "mean_absolute_difference_as_percent_of_the_mean_size": 17.0, "mean_absolute_difference_in_changes_between_members_as_percent_of_their_mean_size": 13.8}, "rev-vdW-DF2 against r²SCAN+rVV10": {"on_each_member's_sign": {"agree": 5, "disagree": 0}, "on_each_pair's_order": {"agree": 9, "disagree": 0, "too_close_to_tell": 1}, "mean_difference": -0.264, "mean_absolute_difference_as_percent_of_the_mean_size": 7.4, "mean_absolute_difference_in_changes_between_members_as_percent_of_their_mean_size": 7.7}, "HSE06 against r²SCAN+rVV10": {"on_each_member's_sign": {"agree": 5, "disagree": 0}, "on_each_pair's_order": {"agree": 9, "disagree": 0, "too_close_to_tell": 1}, "mean_difference": -0.25, "mean_absolute_difference_as_percent_of_the_mean_size": 7.0, "mean_absolute_difference_in_changes_between_members_as_percent_of_their_mean_size": 7.3}}}, {"quantity": "the energy to take off SiF₄(g), in eV", "methods_and_checks": ["r²SCAN+rVV10. Each value is one local removal from the lowest structure that a search found, with ligands from within 5 Å. What stays behind was only relaxed, so a value is an upper bound, and can jump by several eV between members with the atom that was within reach and how well its hole heals. All the methods share those structures, so their agreement doesn't make such a jump a trend in etching. None has been checked against a measurement. RPBE, rev-vdW-DF2 and HSE06 are single points on the r²SCAN+rVV10 structures and lattice, and of those only rev-vdW-DF2 has dispersion. The cell keeps the untreated lattice, so a modified layer can be strained. Energies have no zero-point, thermal or spin–orbit terms, and none is a barrier."], "members": [{"member": "3.7 per nm², or 3/2 for each (1×1) cell of the unreconstructed face", "note": "Bonds cut: 3 Si–O and 3 Si–F. It had 1 of its 4 ligands, and took 3 from other atoms.", "r²SCAN+rVV10": 9.02, "RPBE": 7.68, "rev-vdW-DF2": 8.38, "HSE06": 8.57}, {"member": "4.9 per nm², or 2 for each (1×1) cell of the unreconstructed face", "note": "Bonds cut: 3 Si–O and 2 Si–F. It had 2 of its 4 ligands, and took 2 from other atoms.", "r²SCAN+rVV10": 4.22, "RPBE": 3.27, "rev-vdW-DF2": 3.79, "HSE06": 3.81}], "agreement": {"margin": 0.03, "all methods": {"on_each_member's_sign": {"agree": 2, "disagree": 0}, "on_each_pair's_order": {"agree": 1, "disagree": 0}}, "RPBE against r²SCAN+rVV10": {"on_each_member's_sign": {"agree": 2, "disagree": 0}, "on_each_pair's_order": {"agree": 1, "disagree": 0}, "mean_difference": -1.14, "mean_absolute_difference_as_percent_of_the_mean_size": 17.3, "mean_absolute_difference_in_changes_between_members_as_percent_of_their_mean_size": 8.1}, "rev-vdW-DF2 against r²SCAN+rVV10": {"on_each_member's_sign": {"agree": 2, "disagree": 0}, "on_each_pair's_order": {"agree": 1, "disagree": 0}, "mean_difference": -0.535, "mean_absolute_difference_as_percent_of_the_mean_size": 8.1, "mean_absolute_difference_in_changes_between_members_as_percent_of_their_mean_size": 4.4}, "HSE06 against r²SCAN+rVV10": {"on_each_member's_sign": {"agree": 2, "disagree": 0}, "on_each_pair's_order": {"agree": 1, "disagree": 0}, "mean_difference": -0.43, "mean_absolute_difference_as_percent_of_the_mean_size": 6.5, "mean_absolute_difference_in_changes_between_members_as_percent_of_their_mean_size": 0.8}}}]}